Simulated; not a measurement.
{"formula": "FrTl4F5", "space_group": "C2/m", "property": "electric field gradients and quadrupole couplings", "method": {"name": "r²SCAN", "program": "dft", "known_error": "In our tests on 74 crystals, 83 quadrupole couplings of various elements lay typically 10% from the measured ones, and within 25% four times in five, though small ones can be far off."}, "notes": ["The gradients are for atoms at rest. Vzz is the tensor's principal value of largest size. A site's number counts its element's sites in the structure's order.", "Spin–orbit coupling is left out, which can move the gradients at and beside Tl. In our tests it moved some heavy elements' by next to nothing, and Bi's in Bi₂Se₃ by over half.", "The remaining notes are on the crystal's structure and ground state.", "Nearly all the compounds of Fr from which the hull is built are copies of like elements' compounds, so a missing competing phase is likelier than usual.", "Without spin–orbit coupling, the gap in r²SCAN of a halide of Tl or Pb is typically about 10% too narrow.", "With spin–orbit coupling a gap in r²SCAN is usually too narrow, so it needn't be nearer the real one than the gap without."], "caution": "Some of these results are doubtful; see the notes after them.", "structure": {"cell": {"a": 13.44, "b": 4.014, "c": 9.852, "beta": 119.2}, "sites": [["Fr", "2a", 0, 0, 0], ["Tl", "4i", 0.1934, 0, 0.7937], ["Tl", "4i", 0.3948, 0, 0.585], ["F", "2c", 0, 0, 0.5], ["F", "4i", 0.2087, 0, 0.3319], ["F", "4i", 0.3718, 0, 0.0887]], "relaxed_in": "r²SCAN", "starting_structure": "a guess, made by putting other elements into another crystal's structure, with its cell estimated from like compounds, by learned potentials and a fit to DFT's volumes"}, "values": {"sites": {"Fr": {"Vzz_1e21_V_per_m2": -12.3, "asymmetry": 0.57}, "Tl1": {"Vzz_1e21_V_per_m2": 5.5, "asymmetry": 0.8}, "Tl2": {"Vzz_1e21_V_per_m2": -6.73, "asymmetry": 0.48}, "F1": {"Vzz_1e21_V_per_m2": -0.45, "asymmetry": 0.25, "Vzz_axis": "at 32° to its shortest bond (to Tl)"}, "F2": {"Vzz_1e21_V_per_m2": 0.79, "asymmetry": 0.07, "Vzz_axis": "towards a neighbouring Tl"}, "F3": {"Vzz_1e21_V_per_m2": -0.72, "asymmetry": 0.14, "Vzz_axis": "at 62° to its shortest bond (to Tl)"}}}, "ground_state": {"method": "r²SCAN", "program": "dft", "energy_above_hull_meV_per_atom": 53, "magnetic_order": "none"}, "notes_on_the_results": {"notes": ["By Löwdin's projections, F1's p orbital along the axis of Vzz holds 1.88 electrons, and the two across it 1.87 each on average; F2's p orbital along the axis of Vzz holds 1.88 electrons, and the two across it 1.88 each on average; F3's p orbital along the axis of Vzz holds 1.91 electrons, and the two across it 1.89 each on average. These counts move charge from anions to cations, so they compare only between sites with like neighbours, and to about 0.03 electron. In our tests an imbalance of under 0.2 electron followed the gradient poorly.", "We haven't compared a gradient at Fr, Tl1 and Tl2 with measurement, so the known error doesn't cover it.", "Where the asymmetry is near 1, Vzz's sign and axis say little."]}, "run_times": {"this_property": ["r²SCAN single point with electric field gradients (10 atoms, 189 k-points): 37 s on 4 vCPUs (Intel Xeon).", "r²SCAN single point (10 atoms, 189 k-points): 49 s on 4 vCPUs (Intel Xeon).", "Together these used 5.7 vCPU-minutes."]}}